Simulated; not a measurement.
{"reaction": "CrO2Cl2 + SiH2Cl2 → CrO(SiH2ClO)Cl3", "what": "Addition in the gas: the Si–Cl bond of SiH2Cl2 adds across Cr=O, with Cl going to Cr.", "about": "One reaction of two uncharged molecules in the gas. The first is a precursor for atomic layer or chemical vapour deposition, a fragment of one or the product of its earlier exchanges, and the other a co-reactant, etchant, by-product or radical that it may meet. Such reactions run where doses overlap, and are only analogues of those on a surface. The reaction was listed by rule, so the same pair may react faster in another way, and its molecules may never have been made. Each is taken as a monomer, though some, such as BH3 and many of Al's, dimerise. Formulas show which atoms are joined, and no multiple bonds.", "method": {"program": "PySCF 2.15.1, in Gaussian basis sets with density fitting. Elements beyond Kr have scalar-relativistic core potentials, and lighter ones no relativity.", "search": "The learned potential OrbMol-v2 searched each molecule's shapes, conformers and spins. It sought the path from random guesses with the bonds half made, and by drawing the free molecules together, and followed each saddle down on both sides. Isomers of one complex are taken to interconvert freely.", "structures": "The lowest few forms of each molecule and the lowest path's saddles were relaxed in ωB97X-D3(BJ), in def2-TZVP with def2-SVP on C and H. So were that path's intermediates, and the reactants' complex and the deepest one where the potential binds them by over 34 kJ/mol, in one whole spin. That functional also gave the harmonic vibrations (by finite differences), the dipoles, the Mayer bond orders and the Hirshfeld charges, whose free atoms are spherical, spin-restricted Hartree–Fock ones.", "energies": "Single points on those structures in def2-TZVPD, with no counterpoise correction. ωB97M-V is the main method, and each molecule has the spin that is lowest in it. Open shells are unrestricted, and so is a singlet saddle, pair's complex or molecule with a partly filled d shell, where ωB97X-D3(BJ) finds that lower. Those states were tested for stability only in that functional, from which the others start. The d⁰ molecules of Cr, Ru and Os were tested too, unless a doubt says otherwise, but are taken as open shells only where all four functionals prefer that by 8 kJ/mol or more, since exact exchange favours it. Other singlet molecules are restricted and untested. r²SCAN has no exact exchange, and usually puts barriers too low. Spin–orbit coupling is left out, but for the levels of free O, OH and halogen atoms, which are from separate first-order PBE0 runs in our DFT code.", "CCSD(T)": "On restricted Hartree–Fock orbitals with a frozen core, in def2-TZVPP, plus MP2's change on going to def2-QZVPP. It isn't extrapolated to a complete basis. Transition metals' outer s and p shells, and the d shells of Ga to Br and In to I, are correlated in these valence bases with no counterpoise correction, which overbinds their saddles and complexes (by up to 26 kJ/mol, or 39%, in a few tests in MP2).", "thermal_terms": "Ideal gases at 1 bar, of rigid rotors with unscaled harmonic vibrations, each in one conformer. The entropy of modes under about 100 cm⁻¹ is damped by Grimme's formula. All the methods share these terms.", "rates": "Transition-state theory from the free reactants over each saddle, with Eckart's tunnelling. That is in series with their meeting, as hard spheres 5 Å across, and with the products' parting, by detailed balance with such a meeting (or for a single product, with its falling apart at kT/h). They're forward rates, in the limit of high pressure, with any complex in a steady state. An error of 10 kJ/mol changes one eightfold at 300 °C. The shared entropies' error can be tenfold too, and isn't in the spread."}, "known_errors": ["Against measurements on small molecules, ωB97M-V missed three of our five marks. Its reaction enthalpies are off by 7 kJ/mol on average (8%) in 27 cases with no transition metal, which passed, and by 20 (24%) in 14 with one, which missed. Its 16 rates of abstraction are off threefold on average, which passed. Its 12 other rates are off twentyfold, and their changes between like cases by 106%, which missed. The worst are its only two of transition metals: Ti(NMe2)4 with NH3 is ten million times too slow, for no known reason, and Fe(CO)4 with H2, which changes spin, 20,000 times too fast. Its 20 activation energies are off by 7 kJ/mol (42%), which missed. In that order CCSD(T), which lacks that Ti case, is off by 6%, 16%, elevenfold, eightfold and 21%. Four more cases have no calculated rate. Nearly all the rates are of silanes and germanes, and none is of Mo, W, Ru, Rh or Ir, nor of an exchange between centres, a silylation, an addition to an oxo or a transfer of O.", "In 47 random cases with a rate, most of them small, a separate search from other random starts gave one over ten times higher in 1 (2%), by 300,000 times, and over ten times lower in 2.", "DFT refines only the potential's lowest saddle for a stage, unless that fails. "], "molecules": {"CrO2Cl2": {"spin": "singlet", "charges_e": ["Cr +0.70"], "dipole_D": 0.34, "symmetry_number": 2}, "SiH2Cl2": {"spin": "singlet", "reacting_bonds": ["Si–Cl 2.04 Å, order 1.18"], "charges_e": ["Si +0.35"], "dipole_D": 1.23, "symmetry_number": 2}, "CrO(SiH2ClO)Cl3": {"spin": "singlet", "reacting_bonds": ["Cr–Cl 2.24 Å, order 1.02", "Si–O 1.68 Å, order 0.94"], "charges_e": ["Cr +0.66", "Si +0.42"], "dipole_D": 3.18, "symmetry_number": 1}}, "the_parted_bond_in_the_product": "Si–Cl 3.29 Å, order 0.04", "reaction_enthalpy_at_298_K_kJ_mol": {"ωB97M-V": 75.9, "PW6B95-D3(BJ)": 62.2, "PBE0-D3(BJ)": 67.4, "r²SCAN-D4": 57.3, "CCSD(T)": 81.9, "range": "24.6 kJ/mol, 36% of their mean size", "signs": "agree"}, "of_which_zero_point_kJ_mol": 3.0, "reaction_entropy_at_298_K_J_mol_K": -162.9, "ωB97M-V_reaction_free_energy_at_1_bar_kJ_mol": {"100 °C": 137.7, "200 °C": 155.3, "300 °C": 172.8, "400 °C": 190.3}, "paths": [{"whole_spin": "singlet", "tries": 192, "path": "The lowest found. A lower one may exist.", "stages": [{"saddle_between": "the reactants' complex and the product, by descents in DFT", "imaginary_mode_cm-1": "110i", "enthalpy_over_the_free_reactants_at_298_K_kJ_mol": {"ωB97M-V": 127.1, "PW6B95-D3(BJ)": 106.3, "PBE0-D3(BJ)": 108.8, "r²SCAN-D4": 93.6, "CCSD(T)": 133.8, "range": "40.2 kJ/mol, 35% of their mean size", "signs": "agree"}, "of_which_zero_point_kJ_mol": 2.2, "entropy_at_298_K_J_mol_K": -170.6, "parting": ["Si–Cl 2.30 Å, order 0.73"], "forming": ["Cr–Cl 2.94 Å, order 0.34", "Si–O 1.84 Å, order 0.61"], "charge_on_the_first_reactants_atoms_e": 0.2, "structure_Å": "Cr 0.00 0.00 0.00; Cl -1.22 -0.14 1.69; Cl 0.26 2.06 -0.20; O -0.80 -0.61 -1.12; O 1.31 -0.87 0.32; Cl 1.99 -0.24 -2.15; Si 2.20 -2.06 -0.76; H 3.66 -1.98 -0.89; H 1.31 -2.84 -1.64; Cl 2.15 -3.37 0.92"}]}], "rates": {"°C": [100, 200, 300, 400], "log10_rate_constant_cm3_per_molecule_and_s": {"ωB97M-V": [-33.2, -29.3, -26.8, -25.0], "PW6B95-D3(BJ)": [-30.3, -27.0, -24.9, -23.4], "PBE0-D3(BJ)": [-30.6, -27.3, -25.1, -23.6], "r²SCAN-D4": [-28.5, -25.6, -23.7, -22.4], "CCSD(T)": [-34.1, -30.1, -27.4, -25.5], "range": [5.6, 4.5, 3.7, 3.1]}, "ωB97M-V_log10_chance_per_collision": [-23.7, -19.8, -17.3, -15.6], "ωB97M-V_limited_at_300_°C_by": "a saddle", "ωB97M-V_tunnelling_factor_at_the_highest_saddle": [1.0, 1.0, 1.0, 1.0]}, "doubts": ["A single product has to lose its energy in collisions, so at a reactor's low pressure the rate can be far lower, or the product may fall apart in another way.", "Some of these results are doubtful; see the notes after them."], "notes_on_the_results": {"doubts": ["On the potential the singlet saddle's descent towards the reactants stops in a strained form, about 113 kJ/mol over them. The way between the two wasn't sought, so the barrier may be higher."]}, "run_times": ["search over shapes, conformers and spins, with the learned potential OrbMol-v2, 3 runs (5 to 10 atoms): 13 to 50 s each on 4 vCPUs (AMD EPYC, Intel Xeon).", "ωB97X-D3(BJ) relaxations and vibrations, and single points in four functionals, in PySCF, 2 runs (5 atoms): 191 to 1,545 s each on 8 vCPUs (AMD EPYC, Intel Xeon).", "ωB97X-D3(BJ) relaxations and vibrations, and single points in four functionals, in PySCF (5 atoms): 66 s on 4 vCPUs (AMD EPYC).", "ωB97X-D3(BJ) relaxations and vibrations, and single points in four functionals, in PySCF, 2 runs (10 atoms): 609 to 1,895 s each on 16 vCPUs (AMD EPYC).", "search for a reaction's path, with the learned potential OrbMol-v2, 2 runs (10 atoms): 192 to 275 s each on 16 vCPUs (AMD EPYC, Intel Xeon).", "ωB97X-D3(BJ) saddle search and vibrations, and single points in four functionals, in PySCF (10 atoms): 2,120 s on 16 vCPUs (AMD EPYC).", "CCSD(T) in a triple-zeta basis, and MP2 in that and a quadruple-zeta one, in PySCF, 2 runs (10 atoms): 4,076 to 6,081 s each on 16 vCPUs (AMD EPYC).", "CCSD(T) in a triple-zeta basis, and MP2 in that and a quadruple-zeta one, in PySCF (5 atoms): 278 s on 8 vCPUs (AMD EPYC).", "CCSD(T) in a triple-zeta basis, and MP2 in that and a quadruple-zeta one, in PySCF (5 atoms): 63 s on 4 vCPUs (AMD EPYC)."]}